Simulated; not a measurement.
{"series": "Adsorption of the compounds MCl4 on TiN(111), with a full layer of O in the places of the next N, and H on one O in three", "what_changes": "the central atom M", "about": "These values are gathered from the members' own records, and the series may have further members that aren't given here. A pair of members is compared in the methods that have both. The methods disagree on it if two put it in opposite orders, each by more than any stated margin, and it's otherwise too close to tell if one is within that margin. Signs are counted likewise. A percentage is null where the mean size is within the margin. Agreement between methods doesn't show that they're right.", "quantities": [{"quantity": "adsorption energy, in eV", "methods_and_checks": ["Plane-wave PAW DFT, with one adsorbate in a periodic slab's cell. A learned potential proposed the poses, r²SCAN+rVV10 relaxed the best, and the other functionals took its lowest structure, which they relaxed again on metals and left as it was elsewhere, so another form may be lower in them. Each value is for the lowest structure found in which the adsorbate stays whole, counted from the clean slab and the free adsorbate, and is negative for binding. A member that reacted in every start, or in effect in its lowest structure, is missing. Reactions weren't searched for and no barrier was calculated, so a member with no remark on a lower product may be only metastable too. Members can also differ in their cell, as each one's coverage shows, and unlike surfaces in their slab's thickness and in how fully they're ended."], "members": [{"member": "SiCl4", "note": "1.1 per nm²; no bond to the surface; its class is unchecked against measurements", "r²SCAN+rVV10": -0.52, "rev-vdW-DF2": -0.46, "vdW-DF2": -0.49}, {"member": "TiCl4", "note": "1.1 per nm²; Ti bonded to the surface's O at 1.90 Å, hydrogen-bonded; its class is unchecked against measurements", "r²SCAN+rVV10": -0.91, "rev-vdW-DF2": -0.73, "vdW-DF2": -0.48}, {"member": "ZrCl4", "note": "1.1 per nm²; Zr bonded to the surface's O at 2.04 Å, hydrogen-bonded; its class is unchecked against measurements", "r²SCAN+rVV10": -1.35, "rev-vdW-DF2": -1.15, "vdW-DF2": -0.93}, {"member": "HfCl4", "note": "1.1 per nm²; Hf bonded to the surface's O at 2.02 Å, hydrogen-bonded; its class is unchecked against measurements", "r²SCAN+rVV10": -1.36, "rev-vdW-DF2": -1.14, "vdW-DF2": -0.91}], "agreement": {"margin": 0.05, "all methods": {"on_each_member's_sign": {"agree": 4, "disagree": 0}, "on_each_pair's_order": {"agree": 4, "disagree": 0, "too_close_to_tell": 2}}, "rev-vdW-DF2 against r²SCAN+rVV10": {"on_each_member's_sign": {"agree": 4, "disagree": 0}, "on_each_pair's_order": {"agree": 5, "disagree": 0, "too_close_to_tell": 1}, "mean_difference": 0.165, "mean_absolute_difference_as_percent_of_the_mean_size": 15.9, "mean_absolute_difference_in_changes_between_members_as_percent_of_their_mean_size": 16.9}, "vdW-DF2 against r²SCAN+rVV10": {"on_each_member's_sign": {"agree": 4, "disagree": 0}, "on_each_pair's_order": {"agree": 4, "disagree": 0, "too_close_to_tell": 2}, "mean_difference": 0.333, "mean_absolute_difference_as_percent_of_the_mean_size": 32.1, "mean_absolute_difference_in_changes_between_members_as_percent_of_their_mean_size": 42.9}}}]}